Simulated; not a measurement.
{"formula": "Zn(NO3)2", "space_group": "R-3", "property": "effective masses", "method": {"name": "r²SCAN without spin–orbit coupling or phonons, as the bare bands' conductivity masses, averaged over each edge's carriers at 300 K", "program": "The DFT code and BoltzTraP2 26.3.1"}, "notes": ["A carrier's mass is the harmonic mean over directions.", "The distance to the next band is the least at one k-point, among the states within 0.1 eV of the edge.", "A density-of-states mass gives the effective density of states at 300 K, and can lie under the conductivity mass where a band isn't parabolic.", "Coordinates of k are in the reciprocal axes of the conventional cell.", "The remaining notes are on the crystal's structure and ground state.", "The gap in r²SCAN is typically 20 to 30% too narrow, by our tests."], "caution": "Some of these results are doubtful; see the notes after them.", "values": {"electron_mass_mₑ": 9.8, "electron_masses_by_direction_mₑ": {"in the ab plane": 13, "along c": 6.6}, "electron_density_of_states_mass_mₑ": 7.3, "effective_density_of_conduction_states_at_300_K_per_cm3": 4.9e+20, "conduction_bottom_at": "zone-boundary point k = (0, 1, 0.5)", "distance_to_the_next_conduction_band_eV": 0.0, "hole_mass_mₑ": 5.8, "hole_masses_by_direction_mₑ": {"in the ab plane": 6.2, "along c": 5.3}, "hole_density_of_states_mass_mₑ": 6.8, "effective_density_of_valence_states_at_300_K_per_cm3": 4.5e+20, "valence_top_at": "Γ", "distance_to_the_next_valence_band_eV": 0.0}, "structure": {"cell": {"a": 10.478, "c": 12.803}, "sites": [["Zn", "3a", 0, 0, 0], ["Zn", "9e", 0.5, 0, 0], ["N", "6c", 0, 0, 0.335], ["N", "18f", 0.0447, 0.2748, 0.1171], ["O", "18f", 0.0085, 0.8854, 0.6649], ["O", "18f", 0.014, 0.6373, 0.6198], ["O", "18f", 0.0322, 0.6043, 0.1427], ["O", "18f", 0.0685, 0.1692, 0.1146]], "relaxed_in": "r²SCAN", "starting_structure": "a guess, made by putting other elements into another crystal's structure, and relaxing or resizing it with learned potentials"}, "ground_state": {"method": "r²SCAN", "program": "dft", "energy_above_hull_meV_per_atom": 0, "magnetic_order": "none"}, "notes_on_the_results": {"on_the_method": {"known_error": "We have no test on bands as narrow as its electrons' and holes', whose masses depend strongly on the functional, and whose real carriers often hop as small polarons."}}, "run_times": {"this_property": ["r²SCAN single point with band energies, 5 runs (36 atoms, 3×3×3 k-mesh): from 10 s (bands at 26 k-points) to 33 s (bands at 320 k-points) on 16 vCPUs (AMD EPYC), summing to 2.1 min.", "BoltzTraP2, band interpolation and Boltzmann transport (36 atoms, 14 bands, 314 irreducible k-points): 5 s on 4 vCPUs (AMD EPYC).", "Together these used 34 vCPU-minutes."]}}